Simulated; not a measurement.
{"formula": "FrHBrCl", "space_group": "Pm", "property": "orbital make-up of the electronic states", "method": {"name": "r²SCAN+rVV10, with Löwdin's projections of the states", "program": "our DFT code", "known_error": "In our tests on 61 crystals, our DFT code and VASP agreed within 0.05 eV on a centre and 1 point on a share nine times in ten, but another choice of orbitals often changes a share by 10 to 60% of itself, and typically moves a centre by 0.1 eV, or by 0.3 for an early metal's d and 0.7 for a metal's p."}, "notes": ["Our DFT code projects the states on free atoms' orbitals, made orthogonal by Löwdin's method, and our own script averages over energy, so counts and shares are approximate.", "A shell's centre is the mean energy of the middle 80% of its filled states, over all its element's atoms, and its marks are the means around their 10% and 90% points. Its count includes its share of the bonds, so a formally empty shell has one too.", "Energies are from the valence-band top, and states are counted down to −12 eV, or −17 for Br 4p and Cl 3p. A shell may have gaps between its marks, so its centre is a mean and needn't be a level. Weight in a distant band can pull a mark far out, and the centre too.", "The shares of the highest filled and the lowest empty state are means over any states that are degenerate with them. Those within 0.3 eV can differ, since a flatter band nearby can outweigh that state.", "These states are calculated without spin–orbit coupling, which would split Br 4p.", "The remaining notes are on the crystal's structure and ground state.", "Nearly all the compounds of Fr from which the hull is built are copies of like elements' compounds, so a missing competing phase is likelier than usual.", "The gap of a halide in r²SCAN+rVV10 is typically 25 to 35% too narrow, by our tests.", "With spin–orbit coupling a gap in r²SCAN+rVV10 is usually too narrow, so it needn't be nearer the real one than the gap without."], "caution": "Some of these results are doubtful; see the notes after them.", "structure": {"cell": {"a": 5.609, "b": 4.811, "c": 5.618, "beta": 102.45}, "sites": [["Fr", "1a", 0, 0, 0], ["H", "1b", 0.2409, 0.5, 0.6788], ["Br", "1b", 0.4973, 0.5, 0.9606], ["Cl", "1b", 0.0226, 0.5, 0.496]], "relaxed_in": "r²SCAN+rVV10", "starting_structure": "a guess, made by putting other elements into another crystal's structure, with its cell estimated from like compounds, by learned potentials and a fit to DFT's volumes"}, "values": {"filled_shells": {"H 1s": {"electrons_per_atom": 0.5, "centre_eV": -5.0, "lower_mark_eV": -5.6, "upper_mark_eV": -4.0}, "Br 4p": {"electrons_per_atom": 5.6, "centre_eV": -0.29, "lower_mark_eV": -1.6, "upper_mark_eV": -0.1}, "Cl 3p": {"electrons_per_atom": 5.5, "centre_eV": -2.1, "lower_mark_eV": -5.1, "upper_mark_eV": -1.0}}, "shares_within_0.3_eV_of_the_valence_band_top_percent": {"Br 4p": 90, "Cl 3p": 7, "the rest": 3}, "shares_within_0.3_eV_of_the_conduction_band_bottom_percent": {"H 1s": 1, "Br 4p": 1, "Cl 3p": 1, "the rest": 97}, "shares_of_the_highest_filled_state_percent": {"Br 4p": 90, "Cl 3p": 8, "the rest": 2}, "shares_of_the_lowest_empty_state_percent": {"H 1s": 1, "the rest": 98}}, "ground_state": {"method": "r²SCAN+rVV10", "program": "our DFT code", "energy_above_hull_meV_per_atom": 28, "magnetic_order": "none"}, "notes_on_the_results": {"notes": ["The rest of the states lies in shells that aren't named, such as most elements' outer s, or in no orbital, as between the atoms. At the conduction-band bottom it is so large that the named shells are a poor description. Most metals' empty p shells aren't projected on, so their neighbours' counts and shares take in part of that weight."]}, "run_times": {"this_property": ["Our DFT code, r²SCAN+rVV10 single point with density of states (4 atoms, 5×5×5 k-mesh, 1,200-point k-mesh for the density of states): 29 s on 16 vCPUs (Intel Xeon)."]}}